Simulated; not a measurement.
{"film": "amorphous In–Ga–Zn oxide (In:Ga:Zn = 1:3:2)", "defect": "an oxygen vacancy", "series": "Oxygen vacancies in amorphous In–Ga–Zn oxide (In:Ga:Zn = 1:3:2), from site to site", "method": "Plane-wave PAW DFT in our DFT code, at the one k-point (¼, ¼, ¼) and at the film's own fixed lattice. r²SCAN found the structures, with the middle of a smooth cutoff at 330 eV in the searches and then at 540 eV. HSE06, DD-PBE0 and HISS are single points at those structures, at 510 eV. DD-PBE0 has 1/ε∞ = 0.294 of exact exchange, by the film's calculated ε∞, and HISS is a double range-separated hybrid. An even number of electrons was relaxed without spin, and then tested for a lower magnetic state in r²SCAN, but in the hybrids only at saddles with a narrow gap. \"HSE06, relaxed\" is no single point, but has each structure converged again in HSE06. At each charge DFT relaxed starting structures about the site, and for a full shell that stayed there a learned potential proposed more. The lowest form at the site was taken, which needn't be the lowest in the cell. Where hops were searched, it then settled, step by step, into any lower minimum that it reaches with its electrons kept, either over less than 0.2 eV or, if that minimum is no hop away, by a way no higher than its lowest hop. Values are for the settled form unless they say otherwise. A vacancy lies at that O site of the perfect film which is left over when all O are matched to those by the least movement, so it can move while trapped electrons stay on some of the same metals. An ionised one often settles at another site, and its main level then includes that move. Annealing, which wasn't done, would let an ionised one find lower sites and the glass close up further about it, and so raise its levels. A hop moves an O or H by over 1.5 Å to another site, or changes what an H is bonded to. It keeps any trapped electrons at every minimum and saddle on its way, and in r²SCAN has a barrier back of at least 0.15 eV. Its barrier is r²SCAN's highest saddle over the start, with no zero-point energy or correction for images. Where it has several, those within 0.1 eV of that one were tested too, and some lower ones, as where its prefactor is large. Its rate adds the waiting time over any of them that lengthens the wait by a quarter or more in some method. An untested one may still be the slowest. A rate is along that one way, and counts no time in any minimum but the start. A hop's end may fall further. A single hop may be undone, so these aren't the activation energies of diffusion. Climbing-image nudged elastic bands (NEBs) ran towards the likeliest neighbouring minima. A saddle was sought at each hump, and any that converged was relaxed down both sides, until saddles, or NEBs with no hump, joined the two ends, or a few rounds had run. The lowest hops found are given, with each sort of end in turn. Rates are from harmonic transition-state theory with quantum modes and no thermal expansion, times Skodje and Truhlar's tunnelling factor for a parabolic barrier. A prefactor is one saddle's rate divided by exp(−barrier/kT), so it includes the zero-point energy, which the barrier leaves out. Every method's rate has r²SCAN's prefactor, in which any other mode within 15 cm⁻¹ of zero counts as 15. The modes are the whole cell's, at the lower cutoff. Structures and charges are r²SCAN's. In, Ga and Zn count as bonded to O within 2.65, 2.35 and 2.5 Å, and to H within 2.45, 2.2 and 2.25. A bond to O is broken or made if it passes that by 0.15 Å on both sides. Coordinates are in Å from the O, the vacant site, the H or the middle of two H.", "film's_making": "The film is modelled by 8 cubic, periodic and stoichiometric cells of 168 atoms, with no surface and no hydrogen of their own. A learned potential cooled each from a melt, at 10 K/ps from 1,900 to 700 K, at no pressure. r²SCAN relaxed the cells to zero pressure, though a cube keeps a shear stress of about 1 GPa, and aged them: it put a vacancy (neutral, and +2) or a proton at each O, or a hydride beside each metal atom, relaxed, undid that and relaxed again, and kept any form that was over 0.04 eV lower with no O–O or metal–metal bond. A wider search can still find lower ones. A sputtered or ALD film isn't made so, and its structure may differ.", "known_errors": "At 34 sites r²SCAN's search was repeated with twice the effort and another seed. Of their 50 lowest barriers, 37 stayed within 0.05 eV. The rest moved by a median of 24%, and three several-fold, mostly as the defect began in another form. At the full cutoff and with opposite finite differences, 12 hops' r²SCAN prefactors moved by 0.08 of a decade (root mean square; 20%), but the harmonic approximation itself wasn't tested. Converged again in cells eight times as large, in r²SCAN at the lower cutoff, 61 barriers moved by 0.10 eV (root mean square; 12% of their mean), and most where the defect rearranges the film widely. Nine more had saddles whose filled level lay over r²SCAN's conduction edge or within 0.3 eV of it, and at least four of those ionised. Even with their electrons kept at the defect, the nine fell by 25% on average (17% in HSE06 at those structures), and two by over 75%. At the same structures, 31 r²SCAN barriers differed in VASP by 0.05 eV (root mean square; 6%). Against the RPA at the same structures, 36 barriers of defects with H were on average 12% lower in r²SCAN, and 7 to 8% in HSE06 and DD-PBE0, while HISS's scattered by 12%. For 24 of bare vacancies, the root mean square difference was 5% in HSE06 and DD-PBE0, 10% in r²SCAN and 14% in HISS. ", "lab_check": "We found no measured barrier or rate that is known to be this defect's, so these values are unchecked. Models of films' anneals and transistors' drift that were built on like calculations have missed their tests against measurements.", "cell": {"atoms": "In12 Ga36 Zn24 O96", "side_Å": 12.84, "film's_density_g/cm³": 5.48}, "site": "cell 8, site 108 (GaZn3), an O that was chosen at random, apart from its cell's others", "charges": [{"charge": "+2", "start": {"vacant_O_site_in_the_perfect_film,_which_isn't_the_chosen_one": {"its_metals_(and_how_many_O_each_has)": "Ga at 1.96 Å (5 O), Zn at 2.04 Å (5 O), In at 2.11 Å (6 O), Ga at 2.16 Å (5 O)", "Bader_charge_e": -1.31, "electron's_potential_energy_over_the_mean_at_O_eV": 0.1}}, "search": "24 relaxations at neighbouring places, 54 NEBs and 48 saddles, after pooling with another search in this cell", "hops": [{"hop": "the vacancy moves", "saddles_on_the_way": 3, "film's_change": {"furthest_move": "O by 2.35 Å", "move_over_0.5_Å": "9 O, 6 Ga, 2 Zn and 1 In", "bonds_broken": "3 In–O, 6 Ga–O and 4 Zn–O", "bonds_made": "4 In–O, 3 Ga–O and 5 Zn–O"}, "saddle": {"its_unstable_mode_moves_most": "O", "moving_O's_metals": "Ga at 1.80 Å (4 O), Ga at 1.82 Å (4 O), In at 2.60 Å (6 O)", "atoms_within_3.5_Å_of_the_moving_O_xyz": "O 0.00 0.00 0.00; Ga -0.34 -1.45 -1.01; Ga -0.36 1.74 -0.40; In 2.52 -0.19 -0.64; O 1.37 -1.49 -1.81; O -1.01 2.24 1.25; O 2.31 1.36 0.71; O -1.69 1.55 -1.67; O -0.30 -2.82 0.23; Ga -1.98 0.83 1.91; O 2.44 -1.31 1.25; O 0.96 2.86 -1.07; Ga 1.25 -2.69 1.29; O -1.81 -1.79 -2.04; Ga 2.48 0.31 2.27", "imaginary_wavenumber_cm⁻¹": 108}, "end": {"metals_about_the_emptied_site": "Ga3"}, "end_over_the_start_eV": {"r²SCAN": 0.41, "HSE06": 0.45, "DD-PBE0": 0.48, "HISS": 0.62, "HSE06, relaxed": 0.45}, "barrier_eV": {"r²SCAN": 0.87, "HSE06": 0.9, "DD-PBE0": 0.91, "HISS": 0.95, "HSE06, relaxed": 0.89}, "barrier's_range_across_methods": {"eV": 0.08, "percent_of_their_mean": 9}, "repeats": [{"method": "Exact exchange with RPA correlation in our DFT code, on r²SCAN's orbitals, with a screening cutoff of 200 eV and at the same k-point and structures. The program warns of so coarse a mesh, but in one InGaZnO₄ cell a 2×2×2 one moved a level and two barriers by under 0.01 eV (about 1% of a barrier).", "barrier_eV": 0.89}], "zero-point_change_eV": -0.02, "rates": {"100 °C": {"prefactor_THz": 27.0, "log10_of_the_rate_per_second": {"r²SCAN": 1.7, "HSE06": 1.3, "DD-PBE0": 1.1, "HISS": 0.6, "HSE06, relaxed": 1.5}, "range_in_decades": 1.1}, "250 °C": {"prefactor_THz": 26.0, "log10_of_the_rate_per_second": {"r²SCAN": 5.0, "HSE06": 4.8, "DD-PBE0": 4.6, "HISS": 4.2, "HSE06, relaxed": 4.9}, "range_in_decades": 0.8}, "400 °C": {"prefactor_THz": 25.0, "log10_of_the_rate_per_second": {"r²SCAN": 6.9, "HSE06": 6.7, "DD-PBE0": 6.6, "HISS": 6.3, "HSE06, relaxed": 6.8}, "range_in_decades": 0.6}}}, {"hop": "the vacancy moves", "saddles_on_the_way": 5, "film's_change": {"furthest_move": "O by 3.39 Å", "move_over_0.5_Å": "6 O and 1 Zn", "bonds_broken": "2 In–O, 4 Ga–O and 3 Zn–O", "bonds_made": "2 In–O, 5 Ga–O and 3 Zn–O"}, "saddle": {"its_unstable_mode_moves_most": "O", "moving_O's_metals": "Ga at 1.83 Å (4 O), Zn at 2.04 Å (5 O), Zn at 2.21 Å (5 O), Ga at 2.27 Å (5 O)", "atoms_within_3.5_Å_of_the_moving_O_xyz": "O 0.00 0.00 0.00; Ga -0.52 0.19 -1.75; Zn -1.62 -1.12 0.54; Zn 1.28 -0.99 1.50; Ga 0.87 1.87 0.96; O -0.51 -1.38 2.18; O 1.49 2.03 -0.81; O -2.32 -0.23 -1.38; O -0.37 1.53 2.30; O 2.44 0.75 1.37; O 0.58 -0.95 -2.82; Ga 3.01 1.00 -0.41; In -2.37 1.44 1.79; O 3.07 -0.66 -1.18; O -0.49 1.57 -2.98", "imaginary_wavenumber_cm⁻¹": 50}, "end": {"metals_about_the_emptied_site": "GaZn3"}, "end_over_the_start_eV": {"r²SCAN": 0.69, "HSE06": 0.68, "DD-PBE0": 0.66, "HISS": 0.68, "HSE06, relaxed": 0.67}, "barrier_eV": {"r²SCAN": 1.25, "HSE06": 1.2, "DD-PBE0": 1.18, "HISS": 1.17, "HSE06, relaxed": 1.21}, "barrier's_range_across_methods": {"eV": 0.09, "percent_of_their_mean": 7}, "zero-point_change_eV": 0.02, "rates": {"100 °C": {"prefactor_THz": 1.3, "log10_of_the_rate_per_second": {"r²SCAN": -4.8, "HSE06": -4.1, "DD-PBE0": -3.8, "HISS": -3.7, "HSE06, relaxed": -4.3}, "range_in_decades": 1.2}, "250 °C": {"prefactor_THz": 1.4, "log10_of_the_rate_per_second": {"r²SCAN": 0.1, "HSE06": 0.6, "DD-PBE0": 0.8, "HISS": 0.9, "HSE06, relaxed": 0.5}, "range_in_decades": 0.8}, "400 °C": {"prefactor_THz": 1.5, "log10_of_the_rate_per_second": {"r²SCAN": 2.8, "HSE06": 3.2, "DD-PBE0": 3.4, "HISS": 3.4, "HSE06, relaxed": 3.1}, "range_in_decades": 0.6}}}, {"hop": "the vacancy moves", "saddles_on_the_way": 3, "film's_change": {"furthest_move": "O by 2.82 Å", "move_over_0.5_Å": "9 O, 3 Ga, 2 In and 2 Zn", "bonds_broken": "3 In–O, 6 Ga–O and 4 Zn–O", "bonds_made": "4 In–O, 4 Ga–O and 2 Zn–O"}, "saddle": {"its_unstable_mode_moves_most": "O", "moving_O's_metals": "Zn at 1.85 Å (4 O), In at 2.08 Å (6 O)", "atoms_within_3.5_Å_of_the_moving_O_xyz": "O 0.00 0.00 0.00; Zn 1.84 0.03 -0.18; In -0.99 -1.74 0.57; Ga -1.74 1.44 0.78; O 1.06 1.02 -2.24; O -1.79 0.07 2.03; O -1.76 -1.39 -1.54; O -0.68 2.69 -0.11; O 0.33 -1.51 2.33; In 0.01 -0.82 -2.71; Ga -0.18 0.13 3.01; In 1.11 2.73 0.90; Zn -0.23 2.45 -2.02; O 2.96 -0.38 1.40; O 0.93 1.57 2.83; O -3.19 1.12 -0.29", "imaginary_wavenumber_cm⁻¹": 124}, "end": {"metals_about_the_emptied_site": "In2Zn2"}, "end_over_the_start_eV": {"r²SCAN": 1.23, "HSE06": 1.23, "DD-PBE0": 1.24, "HISS": 1.28, "HSE06, relaxed": 1.23}, "barrier_eV": {"r²SCAN": 1.67, "HSE06": 1.73, "DD-PBE0": 1.76, "HISS": 1.81, "HSE06, relaxed": 1.73}, "barrier's_range_across_methods": {"eV": 0.14, "percent_of_their_mean": 8}, "zero-point_change_eV": -0.01, "rates": {"100 °C": {"prefactor_THz": 44.0, "log10_of_the_rate_per_second": {"r²SCAN": -8.9, "HSE06": -9.7, "DD-PBE0": -10.2, "HISS": -10.8, "HSE06, relaxed": -9.8}, "range_in_decades": 1.9}, "250 °C": {"prefactor_THz": 45.0, "log10_of_the_rate_per_second": {"r²SCAN": -2.4, "HSE06": -3.0, "DD-PBE0": -3.3, "HISS": -3.8, "HSE06, relaxed": -3.0}, "range_in_decades": 1.4}, "400 °C": {"prefactor_THz": 46.0, "log10_of_the_rate_per_second": {"r²SCAN": 1.2, "HSE06": 0.7, "DD-PBE0": 0.5, "HISS": 0.1, "HSE06, relaxed": 0.7}, "range_in_decades": 1.1}}}]}, {"charge": "0", "start": {"vacant_O_site_in_the_perfect_film": {"its_metals_(and_how_many_O_each_has)": "Ga at 1.89 Å (5 O), Zn at 1.99 Å (4 O), Zn at 1.99 Å (4 O), Zn at 2.00 Å (4 O)", "Bader_charge_e": -1.31, "electron's_potential_energy_over_the_mean_at_O_eV": 0.15}, "trapped_electrons": {"of_the_highest_filled_level": "Zn with 3 O has 23% (and gains 0.56 e), Ga with 3 O has 19% (and gains 0.66 e)", "closest_of_those_metals": "Zn–Ga at 2.45 Å, against 3.49 in the perfect film"}}, "search": "13 relaxations at neighbouring places, 15 NEBs and 18 saddles", "ionising": "It can give electrons to the conduction band. In r²SCAN the lowest such way found has its top 0.72 eV over the start. That is only an upper bound, and has no rate, since the band lies well over its true edge at this k-point.", "hops": "None with a converged saddle and its electrons trapped all the way was found within about 3.5 eV, which doesn't show that there is none."}], "note_on_the_runs": "A run of rough relaxations has up to four, with the time of all and the steps of the longest.", "run_times": ["rough r²SCAN relaxations of a search, in our DFT code, 11 runs (167 atoms): 63 to 608 s each on 8 vCPUs (AMD EPYC).", "rough r²SCAN bands, with their saddles and descents, in our DFT code, 69 runs (167 atoms): 110 to 1,932 s each on 8 vCPUs (AMD EPYC, Intel Xeon).", "a rough r²SCAN saddle and its descents, in our DFT code (167 atoms): 620 s on 4 vCPUs (AMD EPYC).", "r²SCAN saddle search and single point, in our DFT code, 4 runs (167 atoms): 222 to 501 s each on 8 vCPUs (AMD EPYC, Intel Xeon).", "single points in HSE06, DD-PBE0, HISS, with the search for lower states, in our DFT code, 3 runs (167 atoms): 39 to 41 s each on one H100.", "HSE06 saddle search and single point, in our DFT code, 2 runs (167 atoms): 24 to 36 s each on one H100.", "r²SCAN relaxation and single point, in our DFT code, 3 runs (167 atoms): 257 to 296 s each on 8 vCPUs (AMD EPYC, Intel Xeon).", "HSE06 relaxation and single point, in our DFT code (167 atoms): 21 s on one H100.", "the whole cell's rough r²SCAN force constants, by finite differences, in our DFT code, 5 runs (167 atoms): 173 to 212 s each on one H100.", "single points in HSE06, DD-PBE0, HISS, with the search for lower states, in our DFT code, 3 runs (167 atoms): 40 to 72 s each on one H200.", "HSE06 saddle search and single point, in our DFT code (167 atoms): 38 s on one H200.", "HSE06 relaxation and single point, in our DFT code, 2 runs (167 atoms): 19 to 21 s each on one H200.", "the whole cell's rough r²SCAN force constants, by finite differences, in our DFT code (167 atoms): 186 s on one H200.", "single point with r²SCAN, then the RPA, in our DFT code, 2 runs (167 atoms): 90 to 96 s each on one H100.", "single points in r²SCAN, HSE06, DD-PBE0, HISS, with the search for lower states, in our DFT code, 3 runs (167 atoms): 45 to 60 s each on one H100."]}